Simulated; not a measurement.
{"film": "amorphous In–Ga–Zn oxide (In:Ga:Zn = 3:2:1)", "defect": "an added N₂ molecule", "series": "N₂ molecules in amorphous In–Ga–Zn oxide (In:Ga:Zn = 3:2:1), from site to site", "method": "Plane-wave PAW DFT in our DFT code, at the one k-point (¼, ¼, ¼) and at the film's own fixed lattice. r²SCAN found the structures, with the middle of a smooth cutoff at 330 eV in the searches and then at 540 eV. HSE06, DD-PBE0 and HISS are single points at those structures, at 510 eV. DD-PBE0 has 1/ε∞ = 0.267 of exact exchange, by the film's calculated ε∞, and HISS is a double range-separated hybrid. An even number of electrons was relaxed without spin, and then tested for a lower magnetic state in r²SCAN, but not in the hybrids. \"HSE06, relaxed\" is no single point, but has each structure converged again in HSE06. At each charge DFT relaxed starting structures about the site. Where a first round of those gave a form of the wanted sort, with an even number of electrons, a learned potential proposed more. The lowest form of that sort was taken, which needn't be the lowest in the cell. Where hops were searched, it then settled, step by step, into any lower minimum that it reaches with its charge kept, either over less than 0.2 eV or, if that minimum is no hop away, by a way no higher than its lowest hop. The film wasn't annealed about it. Only whole, neutral N₂ was searched. The first starts lay within about 3.5 Å of the chosen O, and were followed wherever they relaxed to. No dispersion correction was added, which would lower a molecule's energy in the film. Its turning and rattling are treated as harmonic vibrations, which is crude in a wide void. A hop moves the defect by over 1.5 Å, or changes which anions are bonded to each other. It keeps its charge all the way, and in r²SCAN has a barrier back of at least 0.15 eV. Ways on which the charge leaves for a band weren't aimed at, and don't count. A hop may only cross the void that it's in, and leaving that can take several times as much, so the lowest doesn't show how mobile it is. It starts beside its cell's widest void, so the barriers to leaving that are probably higher than those between narrower places. A hop's barrier is r²SCAN's highest saddle over the start, with no zero-point energy or correction for images. Where it has several, those within 0.1 eV of that one were tested too, and some lower ones, as where its prefactor is large. Its rate adds the waiting time over any of them that lengthens the wait by a quarter or more in some method. An untested one may still be the slowest. A rate is along that one way, and counts no time in any minimum but the start. A hop's end may fall further. A single hop may be undone, so these aren't the activation energies of diffusion. Climbing-image nudged elastic bands (NEBs) ran towards the likeliest neighbouring minima. A saddle was sought at each hump, and any that converged was relaxed down both sides, until saddles, or NEBs with no hump, joined the two ends, or a few rounds had run. The lowest hops found are given, with each sort of end in turn. Rates are from harmonic transition-state theory with quantum modes and no thermal expansion, times Skodje and Truhlar's tunnelling factor for a parabolic barrier. A prefactor is one saddle's rate divided by exp(−barrier/kT), so it includes the zero-point energy, which the barrier leaves out. Every method's rate has r²SCAN's prefactor, in which any other mode within 15 cm⁻¹ of zero counts as 15. The modes are the whole cell's, at the lower cutoff. Structures and charges are r²SCAN's. A way that was still unjoined after a few rounds of NEBs was dropped, unless those put it under every joined hop, in which case more were run. In, Ga and Zn count as bonded to O, F or N within 2.65, 2.35 and 2.5 Å, and to Cl within 0.35 more. Two anions are bonded within 2.1 Å, or 2.3 with Cl. A metal's count of O leaves out an added O₂. Its bond to O is broken or made if it passes that length by 0.15 Å on both sides.", "film's_making": "The film is modelled by 8 cubic, periodic and stoichiometric cells of 174 atoms, with no surface and no hydrogen of their own. A learned potential cooled each from a melt, at 10 K/ps from 1,900 to 700 K, at no pressure. r²SCAN relaxed the cells to zero pressure, though a cube keeps a shear stress of about 1 GPa, and aged them: it put a vacancy (neutral, and +2) or a proton at each O, or a hydride beside each metal atom, relaxed, undid that and relaxed again, and kept any form that was over 0.04 eV lower with no O–O or metal–metal bond. A wider search can still find lower ones. A sputtered or ALD film isn't made so, and its structure may differ.", "known_errors": "At 14 sites of seven such defects in two compositions, r²SCAN's search was repeated with about twice the starts and paths. Two, of F and Cl in an O's place, found lower starts and hadn't ended. Of the others' 14 lowest barriers, eight stayed within 0.05 eV, and six fell, by 3 to 23%, so a lower hop is often missed. Converged again in cells four times as large, in r²SCAN at the lower cutoff, 13 barriers moved by 0.06 eV (root mean square; 4% of their mean), and one of them by about 20%. Another, which moves 26 atoms, didn't converge there. At the same structures, 94 r²SCAN barriers, none of them O₂'s, differed in VASP by 0.05 eV (root mean square; 4% of their mean), and the oxide ion's by 9%. Against the RPA at the same structures, 131 barriers of F, Cl, N₂ and the oxide ion differed by 8% in r²SCAN, 4% in HSE06, 5% in DD-PBE0 and 14% in HISS (root mean squares, over their mean of 1.3 eV). These defects' prefactors weren't tested, and nor was the harmonic approximation.", "lab_check": "We know of no measured barrier or rate that is surely this defect's, so these values are unchecked.", "cell": {"atoms": "In36 Ga24 Zn12 O102", "side_Å": 12.99, "film's_density_g/cm³": 6.15}, "site": "cell 3, site 88, an O that was chosen beside its cell's widest void", "charges": [{"charge": "0", "start": {"it_is": "an N₂ molecule", "bonds": ["N–N at 1.095 Å"], "its_anions": [{"atom": "N", "its_metals_(and_how_many_O_each_has)": "Zn at 2.43 Å (4 O)", "Bader_charge_e": -0.05}, {"atom": "N", "its_metals_(and_how_many_O_each_has)": "none", "Bader_charge_e": -0.05}]}, "search": "12 relaxations at neighbouring places, 9 NEBs and 5 saddles, some of which may be the same", "hops": [{"hop": "N₂ moves to another place", "its_move_Å": 3.09, "saddles_on_the_way": 2, "film's_change": {"furthest_move": "N by 3.53 Å", "move_over_0.5_Å": "2 N"}, "saddle": {"its_unstable_mode_moves_most": "N", "bonds": ["N–N at 1.096 Å"], "its_anions": [{"atom": "N", "its_metals_(and_how_many_O_each_has)": "Zn at 2.45 Å (4 O)", "Bader_charge_e": -0.04}, {"atom": "N", "its_metals_(and_how_many_O_each_has)": "none", "Bader_charge_e": -0.05}], "atoms_within_3.5_Å_of_the_moving_N_xyz": "N 0.00 0.00 0.00; N -0.68 0.82 -0.24; O -0.61 0.72 2.32; O 0.39 -0.49 -2.51; O 1.83 1.89 0.02; O -2.55 -0.72 -0.58; Zn 1.06 1.64 1.90; In 2.11 0.52 -1.69; Zn -1.62 -0.22 -2.25; Ga -2.05 -2.39 -0.05; O 1.19 -2.64 1.66; O 3.22 -0.80 -0.57; Zn -0.93 -0.93 3.14; O -1.71 -2.37 1.76", "imaginary_wavenumber_cm⁻¹": 98}, "end": {"it_is": "an N₂ molecule", "bonds": ["N–N at 1.096 Å"], "its_anions": [{"atom": "N", "its_metals_(and_how_many_O_each_has)": "Zn at 2.37 Å (4 O)", "Bader_charge_e": -0.05}, {"atom": "N", "its_metals_(and_how_many_O_each_has)": "none", "Bader_charge_e": -0.06}]}, "end_over_the_start_eV": {"r²SCAN": 0.13, "HSE06": 0.18, "DD-PBE0": 0.18, "HISS": 0.24, "HSE06, relaxed": 0.17}, "barrier_eV": {"r²SCAN": 0.56, "HSE06": 0.53, "DD-PBE0": 0.53, "HISS": 0.52, "HSE06, relaxed": 0.52}, "barrier's_range_across_methods": {"eV": 0.04, "percent_of_their_mean": 8}, "zero-point_change_eV": 0.0, "rates": {"100 °C": {"prefactor_THz": 1.5, "log10_of_the_rate_per_second": {"r²SCAN": 4.5, "HSE06": 5.0, "DD-PBE0": 5.0, "HISS": 5.1, "HSE06, relaxed": 5.1}, "range_in_decades": 0.6}, "250 °C": {"prefactor_THz": 1.5, "log10_of_the_rate_per_second": {"r²SCAN": 6.7, "HSE06": 7.1, "DD-PBE0": 7.1, "HISS": 7.1, "HSE06, relaxed": 7.1}, "range_in_decades": 0.4}, "400 °C": {"prefactor_THz": 1.5, "log10_of_the_rate_per_second": {"r²SCAN": 7.9, "HSE06": 8.2, "DD-PBE0": 8.2, "HISS": 8.3, "HSE06, relaxed": 8.3}, "range_in_decades": 0.3}}}], "barriers_of_the_other_hops_that_were_found,_in_r²SCAN_at_the_lower_cutoff_eV": [2.15, 2.5]}], "note_on_the_runs": "A run of rough relaxations has up to four, with the time of all and the steps of the longest.", "run_times": ["rough r²SCAN relaxations of a search, in our DFT code, 3 runs (176 atoms): 803 to 1,161 s each on 4 vCPUs (AMD EPYC, Intel Xeon).", "rough r²SCAN bands, with their saddles and descents, in our DFT code, 9 runs (176 atoms): 276 to 3,724 s each on 4 vCPUs (AMD EPYC, AMD EPYC 9755).", "r²SCAN saddle search and single point, in our DFT code (176 atoms): 408 s on 8 vCPUs (AMD EPYC 9755).", "single points in HSE06, DD-PBE0, HISS, with the search for lower states, in our DFT code, 2 runs (176 atoms): 55 to 57 s each on one H100.", "HSE06 saddle search and single point, in our DFT code (176 atoms): 37 s on one H100.", "r²SCAN relaxation and single point, in our DFT code (176 atoms): 470 s on 8 vCPUs (Intel Xeon).", "HSE06 relaxation and single point, in our DFT code (176 atoms): 26 s on one H100.", "the whole cell's rough r²SCAN force constants, by finite differences, in our DFT code, 2 runs (176 atoms): 14,724 to 19,526 s each on 4 vCPUs (AMD EPYC, AMD EPYC 9755)."]}